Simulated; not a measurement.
{"material": "I4/mmm La₂O₂Te(101) on I4/mcm BaTe₂(112)", "family": "junctions of semiconductors and insulators", "design": {"substrate": "BaTe2", "film": "La2O2Te", "fit": 1}, "method": "One abrupt interface between two stoichiometric slabs in vacuum, at 0 K, with the film strained to the substrate. Indices are on the axes of each space group's standard setting. Each crystal was relaxed beforehand in r²SCAN+rVV10 in VASP. The learned potential PET-MAD ranked its faces and endings, and with D3 chose the arrangement, and but for magnetic metals and some other magnets set the film's thinning and inner displacements and each slab's far face, which DFT holds as they are. r²SCAN+rVV10 in our DFT code (PAW, 480 eV, dipole correction) relaxed up to 6 Å on each side of the interface, and the same atoms of each slab alone, for up to three pairs of endings. The values are those of the pair with the highest work of separation less the cost of its two cuts, which is the potential's less what the bare slabs gain in DFT. Band edges are those of the unstrained bulk crystals in HSE06, plus any spin–orbit shift from r²SCAN in VASP, lined up by the atoms' potentials in each slab's middle, and followed to the interface along any field there.", "check_against_measurements": {"summary": "The valence offsets were compared with published measurements on 103 pairs, whatever face was measured, and the conduction offsets on 40, many of them derived from measured gaps. They were 0.91 and 0.93 eV off (root mean square). Half of the valence offsets were within 0.38 eV, but 19 missed by over 1 eV, and the worst by 3.9 eV. Sorted afterwards, those with a face that is said to be made neutral by a partly filled plane, or with a warning of a field, did no better than predicting no change, and those with a gap of over 6 eV were about 1.2 eV off. The work and the dipole are unchecked. About a fifth of the library was added after this comparison: most of its magnets, ordered alloys and semimetals, every crystal of over 24 atoms, and those with Pr, Nd or a noble gas.", "properties": {"valence offset": {"bar": "missed, with a mean error in a change of 0.92 eV, against a bar of 0.35 and 1.76 for predicting no change", "least_change_taken_as_resolved": "0.95 eV"}, "conduction offset": {"bar": "missed, with a mean error in a change of 0.70 eV, against a bar of 0.35 and 1.42 for predicting no change", "least_change_taken_as_resolved": "0.95 eV"}}}, "known_limit": "Our DFT code often warns that a k-mesh, which is shifted off Γ, lacks the crystal's symmetry. For 107 bulk crystals with that warning, the HSE06 gaps were within 0.1 eV of VASP's. Its effect on the slabs is untested.", "warnings": ["Nothing tests how far the two crystals would react in time, or whether this interface could be grown. Other faces, endings or oxygen contents can give very different values."], "substrate": {"formula": "BaTe2", "space_group": "I4/mcm", "lattice_lengths_A": [7.206, 7.206, 8.941], "face": "(112)", "cells_in_the_ending": 1, "outer_planes_before_relaxing": "Te, Ba₂Te₂ at 0.9 Å, Te at 1.8 Å", "on_the_relaxed_bare_face": "each element's outermost atom lies at a depth of 0.0 Å for Te and 1.0 Å for Ba", "hse06_gap_eV": 1.08, "r2scan_rvv10_gap_without_spin_orbit_coupling_eV": 0.75, "spin_orbit_coupling_included": true, "bare_ionisation_energy_eV": 4.09, "bare_electron_affinity_eV": 3.01}, "film": {"formula": "La2O2Te", "space_group": "I4/mmm", "lattice_lengths_A": [4.113, 4.113, 13.07], "face": "(101)", "cells_in_the_ending": 1, "outer_planes_before_relaxing": "La, O at 0.4 Å, Te at 1.3 Å, O at 2.3 Å", "on_the_relaxed_bare_face": "each element's outermost atom lies at a depth of 0.0 Å for La, 0.1 Å for O and 1.1 Å for Te", "note": "The lattice lengths are the unstrained crystal's, and the bare levels the strained film's.", "hse06_gap_eV": 2.62, "r2scan_rvv10_gap_without_spin_orbit_coupling_eV": 2.46, "spin_orbit_coupling_included": true, "bare_ionisation_energy_eV": 2.92, "bare_electron_affinity_eV": 0.31}, "fit": "5 cells of La₂O₂Te(101) on 2 of BaTe₂(112), with [15-1] along [1-31], in 138.2 Å² and 209 atoms; the film is strained by −0.9% and −1.1% in the plane and +0.7% along its normal", "values": {"valence_offset_eV": -0.65, "conduction_offset_eV": 0.89, "work_of_separation_J_per_m2": 0.81, "shortest_distance_across_A": 2.69, "interface_dipole_eV": -1.82, "alignment": "straddling (type I), with the lower conduction edge in BaTe₂ and the higher valence edge in BaTe₂"}, "standard_errors": {}, "definitions": {"valence_offset_eV": "The film's valence edge less the substrate's.", "conduction_offset_eV": "The film's conduction edge less the substrate's.", "work_of_separation_J_per_m2": "The energy to part the interface into two relaxed slabs, with the film still strained.", "shortest_distance_across_A": "The shortest distance between an atom of the substrate and one of the film.", "interface_dipole_eV": "How far joining raises the film's levels against the substrate's, from where a common vacuum level puts them."}, "search": ["the learned potential PET-MAD, with D3's dispersion, relaxed 32 placings, and has a work of separation of 0.77 J/m² for this one", "BaTe₂ ends, before relaxing and in one cell of its face, in Te, Ba₂Te₂ at 0.9 Å, Te at 1.8 Å", "La₂O₂Te ends, before relaxing and in one cell of its face, in La, O at 0.4 Å, Te at 1.3 Å, O at 2.3 Å"], "other_endings": [], "bonding": "shortest distance across 2.69 Å (O–Ba, the film's atom first); contacts within 1.17 times their covalent radii and 0.7 Å of both atoms' shortest: O–Ba 2.2 per nm² at 2.69–2.85 Å, La–Te 7.2 per nm² at 3.20–3.90 Å, Te–Ba 0.7 per nm² at 3.89 Å, La–Ba 0.7 per nm² at 4.02 Å", "structure": {"cell_A": [[6.779, 10.191, 0.0], [-6.779, 10.191, 0.0], [0.0, 0.0, 56.0]], "symbols": "Te Ba Ba Te Te Te Te Ba Ba Te Te Te Te Ba Ba Te Te Te Te Ba Ba Te Te Te Te Ba Ba Te Te Te Te Ba Ba Te Te Te Te Ba Ba Te Te Te Te Ba Ba Te Te Te Te Ba Ba Te Te Te Te Ba Ba Te Te Te Te Ba Ba Te Te Te Te Ba Ba Te Te Te Te Ba Ba Te Te Te Te Ba Ba Te Te Te La O Te O La La O Te O La La O Te O La La O Te O La La O Te O La La O Te O La La O Te O La La O Te O La La O Te O La La O Te O La La O Te O La La O Te O La La O Te O La La O Te O La La O Te O La La O Te O La La O Te O La La O Te O La La O Te O La La O Te O La La O Te O La La O Te O La La O Te O La La O Te O La La O Te O La", "substrate_atoms": 84, "positions_from_the_learned_potential_A": [[-1.1, 17.84, 7.07], [-5.69, 10.14, 8.14], [1.09, 5.15, 8.14], [-2.26, 11.34, 8.0], [-2.26, 14.14, 8.0], [3.59, 7.65, 8.9], [-5.03, 12.74, 10.45], [-2.66, 15.27, 11.39], [-2.65, 10.21, 11.39], [0.75, 6.25, 11.41], [0.75, 9.03, 11.42], [-0.32, 12.74, 12.32], [4.73, 7.64, 13.84], [-6.49, 10.19, 14.76], [0.29, 5.1, 14.76], [-3.1, 11.34, 14.76], [-3.1, 14.14, 14.76], [2.63, 7.64, 15.68], [0.9, 2.55, 17.2], [3.24, 5.1, 18.12], [-3.54, 10.19, 18.12], [-0.15, 16.44, 18.12], [-0.15, 19.23, 18.12], [-1.2, 12.74, 19.04], [3.85, 7.64, 20.56], [-0.59, 10.19, 21.48], [-0.59, 15.29, 21.48], [-3.98, 11.34, 21.48], [-3.98, 14.14, 21.48], [1.75, 7.64, 22.4], [0.02, 2.55, 23.92], [2.46, 5.13, 24.73], [-4.33, 10.15, 24.76], [-0.95, 16.43, 25.0], [5.79, 9.03, 25.0], [-2.01, 12.79, 25.85], [2.95, 7.76, 27.26], [-1.52, 10.19, 28.28], [-1.6, 15.48, 28.62], [-5.07, 11.3, 27.9], [1.79, 3.88, 27.81], [0.45, 7.39, 28.43], [-1.1, 7.64, 7.07], [1.09, 10.14, 8.14], [1.09, 15.34, 8.14], [4.52, 11.34, 8.0], [-2.26, 3.95, 8.0], [-3.19, 7.65, 8.9], [1.75, 12.74, 10.45], [-2.66, 5.08, 11.39], [4.13, 10.21, 11.39], [0.75, 16.44, 11.41], [0.75, 19.22, 11.42], [-0.32, 2.55, 12.32], [-2.05, 7.64, 13.84], [0.29, 10.19, 14.76], [0.29, 15.29, 14.76], [3.68, 11.34, 14.76], [3.68, 14.14, 14.76], [-4.15, 7.64, 15.68], [0.9, 12.74, 17.2], [3.24, 15.29, 18.12], [3.24, 10.19, 18.12], [-0.15, 6.25, 18.12], [-0.15, 9.04, 18.12], [-1.2, 2.55, 19.04], [-2.93, 7.64, 20.56], [6.19, 10.19, 21.48], [-0.59, 5.1, 21.48], [2.8, 11.34, 21.48], [2.8, 14.14, 21.48], [-5.03, 7.64, 22.4], [0.02, 12.74, 23.92], [2.44, 15.25, 24.77], [2.47, 10.22, 24.72], [-1.0, 6.28, 24.89], [-0.94, 9.07, 24.86], [4.79, 12.74, 25.87], [-3.6, 7.37, 27.28], [5.12, 10.34, 28.69], [-1.57, 4.6, 28.87], [1.7, 11.35, 27.85], [1.7, 14.13, 27.95], [0.77, 18.11, 28.65], [-0.44, 18.42, 48.93], [5.33, 10.27, 48.78], [1.99, 8.24, 47.85], [-1.15, 18.42, 46.81], [4.45, 10.27, 46.55], [0.58, 10.27, 45.16], [6.17, 10.27, 44.86], [3.08, 8.23, 43.88], [0.01, 10.26, 42.9], [5.64, 10.27, 42.54], [1.75, 10.26, 41.28], [0.6, 8.23, 40.92], [4.3, 8.23, 39.93], [1.23, 10.26, 38.95], [0.09, 8.24, 38.59], [2.97, 10.26, 37.33], [1.82, 8.23, 36.97], [-1.26, 18.42, 35.98], [2.44, 10.26, 34.99], [1.27, 8.23, 34.66], [4.13, 10.27, 33.27], [3.0, 8.21, 33.03], [-0.2, 18.43, 32.14], [3.46, 10.28, 30.92], [2.38, 8.18, 30.8], [-0.44, 2.12, 48.93], [-1.45, 4.15, 48.78], [1.99, 12.31, 47.85], [-1.15, 2.11, 46.81], [-2.32, 4.16, 46.55], [0.58, 14.34, 45.16], [-0.61, 4.15, 44.86], [3.08, 12.3, 43.88], [0.01, 14.34, 42.9], [-1.13, 4.16, 42.54], [1.75, 14.34, 41.28], [0.6, 12.3, 40.92], [4.3, 12.3, 39.93], [1.23, 14.34, 38.95], [0.09, 12.31, 38.59], [2.97, 14.34, 37.33], [1.82, 12.3, 36.97], [-1.26, 2.11, 35.98], [2.43, 14.33, 35.01], [1.27, 12.3, 34.67], [-2.61, 4.17, 33.33], [2.98, 12.32, 33.04], [-0.36, 2.11, 31.69], [3.53, 14.41, 31.01], [2.3, 12.38, 30.85], [-0.44, 6.19, 48.93], [-1.45, 8.23, 48.78], [1.99, 16.39, 47.85], [-1.15, 6.19, 46.81], [-2.32, 8.23, 46.55], [0.58, 18.42, 45.16], [-0.61, 8.23, 44.86], [-3.7, 6.19, 43.88], [0.01, 18.42, 42.9], [-1.13, 8.24, 42.54], [-5.03, 8.22, 41.28], [0.6, 16.38, 40.92], [-2.48, 6.19, 39.93], [1.23, 18.42, 38.95], [0.09, 16.39, 38.59], [-3.81, 8.22, 37.33], [1.82, 16.38, 36.97], [-1.26, 6.19, 35.98], [-4.36, 8.22, 35.03], [1.26, 16.38, 34.69], [-2.62, 8.24, 33.35], [-3.79, 6.19, 33.08], [-0.12, 6.16, 32.11], [-3.42, 8.27, 31.16], [2.33, 16.44, 30.87], [-0.44, 10.27, 48.93], [-1.45, 12.31, 48.78], [-4.78, 10.27, 47.85], [-1.15, 10.27, 46.81], [-2.32, 12.31, 46.55], [0.58, 2.11, 45.16], [-0.61, 12.31, 44.86], [-3.7, 10.27, 43.88], [0.01, 2.11, 42.9], [-1.13, 12.31, 42.54], [-5.03, 12.3, 41.28], [-6.18, 10.26, 40.92], [-2.48, 10.27, 39.93], [1.23, 2.11, 38.95], [-6.69, 10.27, 38.59], [-3.81, 12.3, 37.33], [-4.95, 10.26, 36.97], [-1.26, 10.27, 35.98], [-4.38, 12.3, 35.02], [-5.53, 10.26, 34.72], [-2.63, 12.28, 33.33], [-3.82, 10.26, 33.14], [-0.12, 10.27, 31.94], [-3.5, 12.27, 31.17], [-4.61, 10.22, 30.96], [-0.44, 14.35, 48.93], [-1.45, 16.38, 48.78], [1.99, 4.16, 47.85], [-1.15, 14.34, 46.81], [-2.32, 16.38, 46.55], [0.58, 6.19, 45.16], [-0.61, 16.38, 44.86], [-3.7, 14.34, 43.88], [0.01, 6.19, 42.9], [-1.13, 16.39, 42.54], [1.75, 6.18, 41.28], [0.6, 4.15, 40.92], [-2.48, 14.34, 39.93], [1.23, 6.19, 38.95], [0.09, 4.16, 38.59], [2.97, 6.18, 37.33], [1.82, 4.15, 36.97], [-1.26, 14.34, 35.98], [2.44, 6.19, 35.02], [1.26, 4.17, 34.72], [-2.63, 16.36, 33.31], [-3.78, 14.34, 33.13], [-0.13, 14.4, 31.97], [3.44, 6.09, 30.95], [2.2, 4.08, 30.97]], "relaxed_positions_A": [[-1.1, 17.84, 7.07], [-5.69, 10.14, 8.14], [1.09, 5.15, 8.14], [-2.26, 11.34, 8.0], [-2.26, 14.14, 8.0], [3.59, 7.65, 8.9], [-5.03, 12.74, 10.45], [-2.66, 15.27, 11.39], [-2.65, 10.21, 11.39], [0.75, 6.25, 11.41], [0.75, 9.03, 11.42], [-0.32, 12.74, 12.32], [4.73, 7.64, 13.84], [-6.49, 10.19, 14.76], [0.29, 5.1, 14.76], [-3.1, 11.34, 14.76], [-3.1, 14.14, 14.76], [2.63, 7.64, 15.68], [0.9, 2.55, 17.2], [3.24, 5.1, 18.12], [-3.54, 10.19, 18.12], [-0.15, 16.44, 18.12], [-0.15, 19.23, 18.12], [-1.2, 12.74, 19.04], [3.85, 7.64, 20.56], [-0.59, 10.19, 21.48], [-0.59, 15.29, 21.48], [-3.98, 11.34, 21.48], [-3.98, 14.14, 21.48], [1.75, 7.64, 22.4], [0.02, 2.55, 23.92], [2.47, 5.16, 24.73], [-4.33, 10.14, 24.77], [-0.94, 16.43, 24.96], [5.77, 9.03, 24.98], [-2.03, 12.78, 25.84], [2.94, 7.81, 27.27], [-1.52, 10.25, 28.36], [-1.64, 15.49, 28.72], [-5.1, 11.34, 27.88], [1.7, 3.93, 27.79], [0.41, 7.42, 28.37], [-1.1, 7.64, 7.07], [1.09, 10.14, 8.14], [1.09, 15.34, 8.14], [4.52, 11.34, 8.0], [-2.26, 3.95, 8.0], [-3.19, 7.65, 8.9], [1.75, 12.74, 10.45], [-2.66, 5.08, 11.39], [4.13, 10.21, 11.39], [0.75, 16.44, 11.41], [0.75, 19.22, 11.42], [-0.32, 2.55, 12.32], [-2.05, 7.64, 13.84], [0.29, 10.19, 14.76], [0.29, 15.29, 14.76], [3.68, 11.34, 14.76], [3.68, 14.14, 14.76], [-4.15, 7.64, 15.68], [0.9, 12.74, 17.2], [3.24, 15.29, 18.12], [3.24, 10.19, 18.12], [-0.15, 6.25, 18.12], [-0.15, 9.04, 18.12], [-1.2, 2.55, 19.04], [-2.93, 7.64, 20.56], [6.19, 10.19, 21.48], [-0.59, 5.1, 21.48], [2.8, 11.34, 21.48], [2.8, 14.14, 21.48], [-5.03, 7.64, 22.4], [0.02, 12.74, 23.92], [2.46, 15.26, 24.78], [2.46, 10.21, 24.71], [-0.99, 6.29, 24.81], [-0.95, 9.09, 24.83], [4.77, 12.71, 25.86], [-3.61, 7.45, 27.28], [5.11, 10.37, 28.75], [-1.59, 4.61, 28.92], [1.72, 11.37, 27.82], [1.63, 14.16, 27.95], [0.75, 18.1, 28.64], [-0.44, 18.4, 48.97], [5.33, 10.24, 48.82], [1.99, 8.21, 47.89], [-1.15, 18.4, 46.85], [4.45, 10.25, 46.59], [0.58, 10.24, 45.2], [6.17, 10.24, 44.9], [3.08, 8.2, 43.92], [0.0, 10.24, 42.94], [5.64, 10.25, 42.58], [1.74, 10.24, 41.32], [0.6, 8.2, 40.96], [4.3, 8.2, 39.97], [1.22, 10.24, 38.99], [0.09, 8.21, 38.63], [2.97, 10.24, 37.37], [1.82, 8.2, 37.01], [-1.26, 18.4, 36.02], [2.44, 10.24, 35.01], [1.28, 8.2, 34.69], [4.13, 10.24, 33.28], [3.0, 8.18, 33.03], [-0.19, 18.41, 32.17], [3.46, 10.25, 30.9], [2.37, 8.15, 30.8], [-0.44, 2.09, 48.97], [-1.45, 4.13, 48.82], [1.99, 12.29, 47.89], [-1.15, 2.09, 46.85], [-2.33, 4.13, 46.59], [0.58, 14.32, 45.2], [-0.61, 4.13, 44.9], [3.08, 12.28, 43.92], [0.0, 14.32, 42.94], [-1.14, 4.13, 42.58], [1.74, 14.31, 41.32], [0.6, 12.28, 40.96], [4.3, 12.28, 39.97], [1.22, 14.32, 38.99], [0.09, 12.29, 38.63], [2.97, 14.31, 37.37], [1.82, 12.28, 37.01], [-1.26, 2.09, 36.02], [2.44, 14.31, 35.03], [1.27, 12.28, 34.71], [-2.61, 4.15, 33.34], [2.98, 12.3, 33.04], [-0.34, 2.09, 31.7], [3.52, 14.39, 31.0], [2.27, 12.36, 30.88], [-0.44, 6.17, 48.97], [-1.45, 8.2, 48.82], [1.99, 16.36, 47.89], [-1.15, 6.17, 46.85], [-2.33, 8.21, 46.59], [0.58, 18.4, 45.2], [-0.61, 8.21, 44.9], [-3.7, 6.17, 43.92], [0.0, 18.39, 42.94], [-1.14, 8.21, 42.58], [-5.03, 8.2, 41.32], [0.6, 16.35, 40.96], [-2.48, 6.17, 39.97], [1.22, 18.39, 38.99], [0.09, 16.36, 38.63], [-3.81, 8.2, 37.37], [1.82, 16.35, 37.01], [-1.26, 6.17, 36.02], [-4.35, 8.2, 35.05], [1.26, 16.35, 34.72], [-2.61, 8.22, 33.36], [-3.79, 6.17, 33.09], [-0.1, 6.13, 32.14], [-3.4, 8.24, 31.14], [2.32, 16.42, 30.89], [-0.44, 10.25, 48.97], [-1.45, 12.28, 48.82], [-4.79, 10.25, 47.89], [-1.15, 10.24, 46.85], [-2.33, 12.28, 46.59], [0.58, 2.09, 45.2], [-0.61, 12.28, 44.9], [-3.7, 10.24, 43.92], [0.0, 2.09, 42.94], [-1.14, 12.29, 42.58], [-5.03, 12.27, 41.32], [-6.18, 10.24, 40.96], [-2.48, 10.24, 39.97], [1.22, 2.09, 38.99], [-6.69, 10.25, 38.63], [-3.81, 12.27, 37.37], [-4.96, 10.24, 37.01], [-1.26, 10.24, 36.02], [-4.37, 12.28, 35.04], [-5.53, 10.23, 34.75], [-2.62, 12.25, 33.34], [-3.82, 10.24, 33.13], [-0.1, 10.24, 31.98], [-3.46, 12.23, 31.14], [-4.59, 10.19, 30.95], [-0.44, 14.32, 48.97], [-1.45, 16.36, 48.82], [1.99, 4.13, 47.89], [-1.15, 14.32, 46.85], [-2.33, 16.36, 46.59], [0.58, 6.17, 45.2], [-0.61, 16.36, 44.9], [-3.7, 14.32, 43.92], [0.0, 6.16, 42.94], [-1.14, 16.36, 42.58], [1.74, 6.16, 41.32], [0.6, 4.12, 40.96], [-2.48, 14.32, 39.97], [1.22, 6.16, 38.99], [0.09, 4.13, 38.63], [2.97, 6.16, 37.37], [1.82, 4.12, 37.01], [-1.26, 14.32, 36.02], [2.45, 6.17, 35.03], [1.27, 4.14, 34.74], [-2.62, 16.33, 33.32], [-3.78, 14.31, 33.12], [-0.14, 14.36, 32.01], [3.46, 6.05, 30.91], [2.22, 4.04, 30.97]], "largest_force_eV_per_A": 0.063}, "run_times": ["structure search with the learned potential PET-MAD and D3 (209 atoms): 261 s on 16 vCPUs (AMD EPYC).", "r²SCAN+rVV10 potentials and edges of a bulk crystal in our DFT code, 2 runs (5 to 6 atoms): 6 to 13 s each on 16 vCPUs (AMD EPYC, Intel Xeon).", "HSE06 band edges of a bulk crystal in our DFT code, 2 runs (5 to 6 atoms): 17 to 25 s each on 16 vCPUs (AMD EPYC, Intel Xeon).", "r²SCAN+rVV10 relaxation of a slab in our DFT code, 3 runs (84 to 209 atoms): 93 to 1,584 s each on 16 vCPUs (AMD EPYC).", "r²SCAN+rVV10 single point of a slab in our DFT code, 3 runs (84 to 209 atoms): 42 to 465 s each on 16 vCPUs (AMD EPYC, Intel Xeon)."]}